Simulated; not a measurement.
{"formula": "Tl2In2Se3", "space_group": "C2/m", "property": "orbital make-up of the electronic states", "method": {"name": "r²SCAN+rVV10, with Löwdin's projections of the states", "program": "our DFT code", "known_error": "In our tests on 61 crystals, our DFT code and VASP agreed within 0.05 eV on a centre and 1 point on a share nine times in ten, but another choice of orbitals often changes a share by 10 to 60% of itself, and typically moves a centre by 0.1 eV, or by 0.3 for an early metal's d and 0.7 for a metal's p."}, "notes": ["Our DFT code projects the states on free atoms' orbitals, made orthogonal by Löwdin's method, and our own script averages over energy, so counts and shares are approximate.", "A shell's centre is the mean energy of the middle 80% of its filled states, over all its element's atoms, and its marks are the means around their 10% and 90% points. Its count includes its share of the bonds, so a formally empty shell has one too.", "Energies are from the Fermi level, and states are counted down to −17 eV. A shell may have gaps between its marks, so its centre is a mean and needn't be a level. Weight in a distant band can pull a mark far out, and the centre too.", "Densities of states are of both spins, and are converged to about 5%, except beside narrow peaks and in dips. Those at the Fermi level are averaged over about 0.1 eV, so beside a steep edge they take in its tail.", "The rest of the states lies in shells that aren't named, such as most elements' outer s, or in no orbital, as between the atoms.", "These states are calculated without spin–orbit coupling, which would split In 5p, Se 4p and Tl 6p."], "caution": "The crystal's structure or ground state is in some doubt; see the notes after the results.", "values": {"filled_shells": {"Tl 6s": {"electrons_per_atom": 1.9, "centre_eV": -5.61, "lower_mark_eV": -7.1, "upper_mark_eV": -2.1}, "Tl 6p": {"electrons_per_atom": 0.9, "centre_eV": null, "lower_mark_eV": null, "upper_mark_eV": -2.1}, "In 5s": {"electrons_per_atom": 1.1, "centre_eV": -6.35, "lower_mark_eV": -10.8, "upper_mark_eV": -3.2}, "In 5p": {"electrons_per_atom": 1.7, "centre_eV": null, "lower_mark_eV": null, "upper_mark_eV": -2.0}, "Se 4p": {"electrons_per_atom": 4.5, "centre_eV": -3.3, "lower_mark_eV": -6.4, "upper_mark_eV": -1.7}}, "states_at_the_fermi_level_per_eV_per_atom": 0.008, "mean_states_per_eV_per_atom_in_ranges_from_the_fermi_level": {"−1.5 to 0 eV": 0.11, "−0.3 to 0 eV": 0.008, "0 to 0.3 eV": 0.037, "0 to 1.5 eV": 0.31}, "shares_at_the_fermi_level_percent": {"Tl 6p": 44, "In 5p": 22, "Se 4p": 15, "Tl 6s": 3, "In 5s": 2, "the rest": 14}, "states_at_the_fermi_level_per_eV_per_atom_of_its_element": {"Tl 6s": 0.001, "Tl 6p": 0.013, "In 5s": 0.001, "In 5p": 0.006, "Se 4p": 0.003}}, "structure": {"cell": {"a": 7.304, "b": 12.492, "c": 9.656, "beta": 103.79}, "sites": [["Tl", "2a", 0, 0, 0], ["Tl", "2d", 0, 0.5, 0.5], ["Tl", "4g", 0, 0.3412, 0], ["In", "8j", 0.0489, 0.17, 0.6476], ["Se", "4i", 0.2505, 0, 0.7521], ["Se", "8j", 0.2412, 0.1666, 0.2314]], "relaxed_in": "r²SCAN+rVV10", "starting_structure": "a guess, made by putting other elements into another crystal's structure, and relaxing or resizing it with learned potentials"}, "ground_state": {"method": "r²SCAN+rVV10", "program": "our DFT code", "energy_above_hull_meV_per_atom": 5, "magnetic_order": "none"}, "notes_on_the_results": {"notes": ["Part of Tl 6p lies far down, among the s bands, which pull its lower mark down to −13.6 eV, and can pull its centre too, which comes out at −4.95 eV, so neither is given as a value.", "Part of In 5p lies far down, among the s bands, which pull its lower mark down to −13.5 eV, and can pull its centre too, which comes out at −5.07 eV, so neither is given as a value.", "Within 1.5 eV of the Fermi level the density of states, per eV and atom and averaged over about 0.1 eV, is highest (0.58) at +1.20 eV. Within 1.5 eV of the Fermi level it is lowest (0.003) at −0.05 eV.", "The remaining notes are on the crystal's structure and ground state.", "The crystal's relaxation began in space group Cm with 14 atoms in the primitive cell, and ended within 0.03 Å of the higher symmetry of space group C2/m.", "The ground state's bands, in r²SCAN+rVV10, touch or overlap only slightly, and that functional can close a real gap."]}, "run_times": {"this_property": ["Our DFT code, r²SCAN+rVV10 single point with density of states (14 atoms, 144 k-points, 847-point k-mesh for the density of states): 2.3 min on 16 vCPUs (Intel Xeon)."]}}